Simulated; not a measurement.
{"film": "amorphous Ga–Zn oxide (Ga:Zn = 2:1)", "defect": "an added O₂ molecule", "series": "O₂ molecules in amorphous Ga–Zn oxide (Ga:Zn = 2:1), from site to site", "method": "Plane-wave PAW DFT in our DFT code, at the one k-point (¼, ¼, ¼) and at the film's own fixed lattice. r²SCAN found the structures, with the middle of a smooth cutoff at 330 eV in the searches and then at 540 eV. HSE06, DD-PBE0 and HISS are single points at those structures, at 510 eV. DD-PBE0 has 1/ε∞ = 0.313 of exact exchange, by the film's calculated ε∞, and HISS is a double range-separated hybrid. An even number of electrons was relaxed without spin, and then tested for a lower magnetic state in r²SCAN, but not in the hybrids. \"HSE06, relaxed\" is no single point, but has each structure converged again in HSE06. At each charge DFT relaxed starting structures about the site. Where a first round of those gave a form of the wanted sort, with an even number of electrons, a learned potential proposed more. The lowest form of that sort was taken, which needn't be the lowest in the cell. Where hops were searched, it then settled, step by step, into any lower minimum that it reaches with its charge kept, either over less than 0.2 eV or, if that minimum is no hop away, by a way no higher than its lowest hop. The film wasn't annealed about it. The two added O stay bonded: as a molecule at 0, a superoxide at −1 and a peroxide at −2. Unlike other even forms, the molecule was relaxed with spin, as a triplet, and has to keep at least 1.4 of its spin of 2 on its own atoms. Two separate added O may lie lower, and so may the charge −4, as two oxide ions. The first starts lay within about 3.5 Å of the chosen O, and were followed wherever they relaxed to. No dispersion correction was added, which would lower a molecule's energy in the film. Its turning and rattling are treated as harmonic vibrations, which is crude in a wide void. A hop moves the defect by over 1.5 Å, or changes which anions are bonded to each other. It keeps its charge all the way, and in r²SCAN has a barrier back of at least 0.15 eV. Ways on which the charge leaves for a band weren't aimed at, and don't count. A hop may only cross the void that it's in, and leaving that can take several times as much, so the lowest doesn't show how mobile it is. It starts beside its cell's widest void, so the barriers to leaving that are probably higher than those between narrower places. Only the triplet's moves to other voids were aimed at, and at most sites only to those in which the molecule has at least 1.6 of its spin. That shuts out narrow voids, and any where it shares its spin with the film's O. A way counts if it keeps 1.4 at every minimum, though it may have less at a saddle. Splitting, or bonding to the film's O as a singlet, may be easier. A hop's barrier is r²SCAN's highest saddle over the start, with no zero-point energy or correction for images. Where it has several, those within 0.1 eV of that one were tested too, and some lower ones, as where its prefactor is large. Its rate adds the waiting time over any of them that lengthens the wait by a quarter or more in some method. An untested one may still be the slowest. A rate is along that one way, and counts no time in any minimum but the start. A hop's end may fall further. A single hop may be undone, so these aren't the activation energies of diffusion. Climbing-image nudged elastic bands (NEBs) ran towards the likeliest neighbouring minima. A saddle was sought at each hump, and any that converged was relaxed down both sides, until saddles, or NEBs with no hump, joined the two ends, or a few rounds had run. The lowest hops found are given, with each sort of end in turn. Rates are from harmonic transition-state theory with quantum modes and no thermal expansion, times Skodje and Truhlar's tunnelling factor for a parabolic barrier. A prefactor is one saddle's rate divided by exp(−barrier/kT), so it includes the zero-point energy, which the barrier leaves out. Every method's rate has r²SCAN's prefactor, in which any other mode within 15 cm⁻¹ of zero counts as 15. The modes are the whole cell's, at the lower cutoff. Structures and charges are r²SCAN's. A way that was still unjoined after a few rounds of NEBs was dropped, unless those put it under every joined hop, in which case more were run. In, Ga and Zn count as bonded to O, F or N within 2.65, 2.35 and 2.5 Å, and to Cl within 0.35 more. Two anions are bonded within 2.1 Å, or 2.3 with Cl. A metal's count of O leaves out an added O₂. Its bond to O is broken or made if it passes that length by 0.15 Å on both sides.", "film's_making": "The film is modelled by 8 cubic, periodic and stoichiometric cells of 168 atoms, with no surface and no hydrogen of their own. A learned potential cooled each from a melt, at 10 K/ps from 1,900 to 700 K, at no pressure. r²SCAN relaxed the cells to zero pressure, though a cube keeps a shear stress of about 1 GPa, and aged them: it put a vacancy (neutral, and +2) or a proton at each O, or a hydride beside each metal atom, relaxed, undid that and relaxed again, and kept any form that was over 0.04 eV lower with no O–O or metal–metal bond. A wider search can still find lower ones. A sputtered or ALD film isn't made so, and its structure may differ.", "known_errors": "At 14 sites of seven such defects in two compositions, r²SCAN's search was repeated with about twice the starts and paths. Two, of F and Cl in an O's place, found lower starts and hadn't ended. Of the others' 14 lowest barriers, eight stayed within 0.05 eV, and six fell, by 3 to 23%, so a lower hop is often missed. Converged again in cells four times as large, in r²SCAN at the lower cutoff, 13 barriers moved by 0.06 eV (root mean square; 4% of their mean), and one of them by about 20%. Another, which moves 26 atoms, didn't converge there. At the same structures, 94 r²SCAN barriers, none of them O₂'s, differed in VASP by 0.05 eV (root mean square; 4% of their mean), and the oxide ion's by 9%. Against the RPA at the same structures, 131 barriers of F, Cl, N₂ and the oxide ion differed by 8% in r²SCAN, 4% in HSE06, 5% in DD-PBE0 and 14% in HISS (root mean squares, over their mean of 1.3 eV). These defects' prefactors weren't tested, and nor was the harmonic approximation.", "lab_check": "We know of no measured barrier or rate that is surely this defect's, so these values are unchecked.", "cell": {"atoms": "Ga48 Zn24 O96", "side_Å": 12.77, "film's_density_g/cm³": 5.08}, "site": "cell 2, site 85, an O that was chosen beside its cell's widest void", "charges": [{"charge": "0", "start": {"it_is": "a triplet O₂ molecule", "bonds": ["O–O at 1.226 Å"], "its_anions": [{"atom": "O", "its_metals_(and_how_many_O_each_has)": "Zn at 2.34 Å (4 O), Zn at 2.48 Å (4 O)", "Bader_charge_e": -0.14, "spin": 0.81}, {"atom": "O", "its_metals_(and_how_many_O_each_has)": "Zn at 2.37 Å (3 O)", "Bader_charge_e": -0.08, "spin": 0.87}]}, "other_charges'_lowest_forms,_with_electrons_at_the_conduction_edge": {"−1": {"away_Å": 0.1, "over_this_start,_with_that_move_but_no_barrier_eV": {"r²SCAN": -1.18, "HSE06": -1.61, "DD-PBE0": -2.2, "HISS": -2.12, "HSE06, relaxed": -1.58}}, "−2": {"away_Å": 0.6, "over_this_start,_with_that_move_but_no_barrier_eV": {"r²SCAN": -1.72, "HSE06": -2.37, "DD-PBE0": -3.51, "HISS": -3.28, "HSE06, relaxed": -2.37}}}, "search": "12 relaxations at neighbouring places, 8 NEBs and 8 saddles, some of which may be the same", "hops": [{"hop": "O₂ moves to another place", "its_move_Å": 1.91, "saddles_on_the_way": 1, "film's_change": {"furthest_move": "O by 1.94 Å", "move_over_0.5_Å": "5 O and 1 Zn", "bonds_broken": "2 Ga–O and 1 Zn–O", "bonds_made": "1 Zn–O"}, "saddle": {"its_unstable_mode_moves_most": "Zn", "bonds": ["O–O at 1.220 Å"], "its_anions": [{"atom": "O", "its_metals_(and_how_many_O_each_has)": "Zn at 2.39 Å (3 O)", "Bader_charge_e": -0.13, "spin": 0.83}, {"atom": "O", "its_metals_(and_how_many_O_each_has)": "none", "Bader_charge_e": -0.06, "spin": 0.9}], "moving_O's_metals": "Ga at 1.88 Å (5 O), Zn at 2.04 Å (4 O), Ga at 2.18 Å (5 O), Zn at 2.38 Å (4 O)", "atoms_within_3.5_Å_of_the_moving_O_xyz": "O 0.00 0.00 0.00; Ga -1.01 1.49 0.54; Zn 0.06 -0.17 -2.04; Ga 1.60 -0.25 1.46; Zn -1.47 -1.08 1.53; O -0.23 -2.54 -0.19; O 0.95 -2.42 0.06; O 2.57 0.88 0.24; O 0.34 -1.09 2.53; O -0.09 2.88 -0.27; O -2.48 0.56 1.46; O -2.45 1.55 -0.77; O -0.43 1.86 2.37; Zn 1.68 2.45 -0.73; O 1.72 1.16 -2.38; O 0.91 -1.78 -2.74; Ga 3.12 0.30 -1.43", "imaginary_wavenumber_cm⁻¹": 65}, "end": {"it_is": "a triplet O₂ molecule", "bonds": ["O–O at 1.219 Å"], "its_anions": [{"atom": "O", "its_metals_(and_how_many_O_each_has)": "none", "Bader_charge_e": -0.07, "spin": 0.88}, {"atom": "O", "its_metals_(and_how_many_O_each_has)": "Zn at 2.33 Å (4 O), Zn at 2.45 Å (3 O)", "Bader_charge_e": -0.14, "spin": 0.82}]}, "end_over_the_start_eV": {"r²SCAN": 0.26, "HSE06": 0.2, "DD-PBE0": 0.17, "HISS": 0.11, "HSE06, relaxed": 0.23}, "barrier_eV": {"r²SCAN": 0.44, "HSE06": 0.39, "DD-PBE0": 0.38, "HISS": 0.38, "HSE06, relaxed": 0.43}, "barrier's_range_across_methods": {"eV": 0.06, "percent_of_their_mean": 15}, "zero-point_change_eV": 0.0, "rates": {"100 °C": {"prefactor_THz": 4.8, "log10_of_the_rate_per_second": {"r²SCAN": 6.7, "HSE06": 7.4, "DD-PBE0": 7.5, "HISS": 7.5, "HSE06, relaxed": 6.9}, "range_in_decades": 0.8}, "250 °C": {"prefactor_THz": 5.1, "log10_of_the_rate_per_second": {"r²SCAN": 8.4, "HSE06": 8.9, "DD-PBE0": 9.0, "HISS": 9.0, "HSE06, relaxed": 8.6}, "range_in_decades": 0.6}, "400 °C": {"prefactor_THz": 5.2, "log10_of_the_rate_per_second": {"r²SCAN": 9.4, "HSE06": 9.8, "DD-PBE0": 9.9, "HISS": 9.9, "HSE06, relaxed": 9.5}, "range_in_decades": 0.5}}}], "notes": ["r²SCAN's search found a way at about 0.42 eV on which its charge or spin doesn't stay in place, and which isn't counted.", "In r²SCAN, HSE06, DD-PBE0, HISS and relaxed HSE06, another charge's lowest form lies under the top of every hop that was found, so it may sooner change its charge in a film that has free electrons. Doing so in place may take more."]}], "note_on_the_runs": "A run of rough relaxations has up to four, with the time of all and the steps of the longest.", "run_times": ["rough r²SCAN relaxations of a search, in our DFT code, 3 runs (170 atoms): 601 to 2,419 s each on 8 vCPUs (AMD EPYC, Intel Xeon).", "rough r²SCAN bands, with their saddles and descents, in our DFT code, 8 runs (170 atoms): 587 to 7,322 s each on 8 vCPUs (AMD EPYC, AMD EPYC 9755, Intel Xeon).", "r²SCAN saddle search and single point, in our DFT code (170 atoms): 541 s on 16 vCPUs (AMD EPYC).", "single points in HSE06, DD-PBE0, HISS, with the search for lower states, in our DFT code, 2 runs (170 atoms): 264 to 345 s each on one H100.", "HSE06 saddle search and single point, in our DFT code (170 atoms): 92 s on one H100.", "r²SCAN relaxation and single point, in our DFT code (170 atoms): 1,958 s on 16 vCPUs (Intel Xeon).", "HSE06 relaxation and single point, in our DFT code (170 atoms): 122 s on one H100.", "the whole cell's rough r²SCAN force constants, by finite differences, in our DFT code, 2 runs (170 atoms): 284 to 357 s each on one H100."]}